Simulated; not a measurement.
{"property": "how strain changes a point defect's energies", "host": "α-Al2O3", "formula": "Al2O3", "defect": "Ge on a site of Al paired with Mg on a site of Al", "symbol": "Ge_Al–Mg_Al", "method": "Plane-wave PAW DFT, in a supercell of 190 sites with one k-point away from Γ, Gaussian smearing of 0.01 eV and no symmetry, at 0 K and without vibrations, dispersion or spin–orbit coupling. Each charge starts from its own lowest site, structure and spin, which a search of many sites, rebonded shapes and random moves had found in r²SCAN and HSE06, without strain and with an older build. HSE06 relaxed the atoms to 0.005 eV/Å without strain, and to 0.01 at each strain of the series. DD-r²SCAN, r²SCAN and HSEsol each moved the atoms again, without strain. Each method has its own lattice and elastic constants, and its cutoff's middle is 510 eV in HSE06, 570 eV in DD-r²SCAN, 570 eV in r²SCAN and 570 eV in HSEsol. DD-r²SCAN is a dielectric-dependent global hybrid on r²SCAN, whose 32.2% of exact exchange is the inverse of r²SCAN's optical permittivity. G₀W₀ gives only the slope of the host's gap, on r²SCAN's orbitals and lattice and among 4×4×4 k-points. Each relaxed cell was searched for lower electronic states, with an open shell's net spin held. A strained one starts from the unstrained structure and magnetic order, so another form may come lower under strain. Dipoles come from the stress less the perfect supercell's, averaged over the defect's own symmetry. Charged formation energies have Kumagai and Oba's correction, with r²SCAN's static permittivity and its slope in the strain. Their dipoles take the band edge's own slope, in place of the program's estimated offset.", "known_error": "Against measurements, and as a share of their mean size, HSE06 missed the volumes of 12 dopants in Si, Ge, GaAs and diamond by 20% on average, the pressure shifts of 16 levels in Si, Ge, GaAs and InP by 19%, and the traceless dipoles of 6 defects in Si and diamond by 26%, with every clear sign right. Most of those levels' shifts are largely the band's own. No other host was checked, and so no oxide or nitride.", "definitions": "Strain and stress are positive in tension. The conventional cell's a lies along x and its b in the plane of x and y, and tensors are listed as xx, yy, zz, yz, xz and xy. The elastic dipole is minus the formation energy's slope in the strain, with the atoms' chemical potentials fixed. The relaxation volume is that energy's slope in the pressure, where 1 Å³ is 6.24 meV/GPa. It's the crystal's change of volume at a fixed number of sites. An atom's listed neighbours are only its nearest, and may leave out bonds that are over about a tenth longer. A charged defect's values depend on where its electrons go, and have the Fermi level tied to the valence band's top unless they name the conduction band. Where a strain splits either edge, dipoles and slopes take its mean, while the series takes the highest valence state and the lowest conduction one. Under biaxial strain the crystal is a film on the named plane with a free face, and under uniaxial stress a bar along the named direction with free sides, both by linear elasticity. Slopes are for the printed orientation under each equivalent plane or direction. The series takes at each sign the one that lowers the energy most, as if the defect could turn. Each charge is oriented and turned by itself, so the difference of two charges' printed slopes needn't be a level's. The values hold only for the printed form and its copies under the host's symmetry. Any form on an unlike site or along an unlike bond wasn't strained, though it can lie close in energy and have slopes of the other sign.", "notes": ["At the charge -2: In the search this pair lay above its separated parts at every Fermi level, so it isn't bound, and would last only while they can't move.", "By the search it can also take the charge -4 and -3, at which it wasn't strained.", "All the methods share a supercell and k-point that needn't have the host's symmetry. Where an unpaired electron has nearly equal orbitals to choose from, that can pick one or turn the dipole.", "r²SCAN has no value for the charge +1, since a carrier spread over the supercell.", "At a biaxial strain of -2% in HSE06, the charge +1 may have changed its form, as an atom moved 0.21 Å and its spin moved.", "At a biaxial strain of -1% in HSE06, the charge +1 may have changed its form, as an atom moved 0.21 Å, its spin moved and its energy is 25 meV lower than the stresses account for."], "host_crystal": {"space_group": "R-3c", "a_b_c_Å": {"HSE06": [4.753, 4.753, 12.98], "DD-r²SCAN": [4.719, 4.719, 12.89], "r²SCAN": [4.759, 4.759, 12.996], "HSEsol": [4.73, 4.73, 12.906]}, "volume_per_atom_Å3": {"HSE06": 8.46, "DD-r²SCAN": 8.29, "r²SCAN": 8.5, "HSEsol": 8.34}, "bulk_modulus_GPa": {"HSE06": 258, "DD-r²SCAN": 277, "r²SCAN": 255, "HSEsol": 266}, "elastic_constants_in_HSE06_GPa": {"C11": 500, "C12": 166, "C13": 121, "C14": 21, "C24": -21, "C33": 503, "C44": 150, "C56": 21, "C66": 167}, "band_gap_eV": {"HSE06": 8.17, "DD-r²SCAN": 10.51, "r²SCAN": 7.15, "HSEsol": 8.29}, "gap_under_pressure_meV_per_GPa": {"HSE06": 51.3, "DD-r²SCAN": 50.2, "r²SCAN": 49.6, "HSEsol": 49.6, "G₀W₀": 56.8}, "dipole_to_add_per_unit_charge_for_the_conduction_band_in_HSE06_eV": [17.6, 17.6, 5.3, 0.0, 0.0, 0.0]}, "states": [{"charge": 1, "net_spin_μB": 1, "structure_in_HSE06": {"point_group_within_0.04_Å": "1", "in_words": "One Mg has 6 O at 1.92 to 2.10 Å, 1 Ge at 2.67 Å and 1 Al at 2.77 Å, and lies on a site of Al, which in the perfect crystal has 6 neighbours at a mean 1.91 Å. One Ge has 6 O at 1.86 to 1.94 Å and 1 Mg at 2.67 Å, and lies on a site of Al, which in the perfect crystal has 6 neighbours at a mean 1.91 Å. The largest moments, in μB, are 0.63 on O.", "nearest_atoms_Å": ["Mg 0.01 0.02 -1.34", "Ge -0.01 -0.02 1.33", "O -0.74 1.44 2.22", "O -0.91 -1.39 2.21", "O 1.63 -0.13 2.21", "O 1.75 0.10 -2.14", "O -1.01 1.44 -2.14", "O 0.74 1.27 0.13", "O -1.50 -0.02 0.11", "O 0.74 -1.33 0.10", "O -0.84 -1.54 -2.26", "Al 2.38 1.34 -0.80"]}, "Bader_charges_and_volumes_in_HSE06": "Mg +1.74 e and 4.2 Å³; Ge +2.59 e and 5.9 Å³; the perfect host's Al +2.59 e and 3.1 Å³; the perfect host's O -1.72 e and 12.0 Å³", "elastic_dipole_eV": {"HSE06": [9.5, 6.9, 15.8, 0.8, 2.0, -1.5], "DD-r²SCAN": [9.3, 7.7, 16.1, 0.6, 3.0, -2.2], "HSEsol": [9.1, 6.1, 15.8, 0.9, 1.7, -1.2]}, "relaxation_volume_Å3": {"HSE06": 6.8, "DD-r²SCAN": 6.5, "HSEsol": 6.3}, "relaxation_volume_with_the_Fermi_level_at_the_conduction_band_Å3": {"HSE06": 15.0, "DD-r²SCAN": 14.5, "HSEsol": 14.3}, "slopes_of_the_formation_energy": {"meV_per_%_of_biaxial_strain": {"(0 0 1)": {"HSE06": -88, "DD-r²SCAN": -93, "HSEsol": -73}}, "meV_per_%_of_strain_under_uniaxial_stress": {"[1 0 0]": {"HSE06": -46, "DD-r²SCAN": -42, "HSEsol": -44}, "[0 1 0]": {"HSE06": -43, "DD-r²SCAN": -58, "HSEsol": -33}, "[1 1 0]": {"HSE06": -3, "DD-r²SCAN": 2, "HSEsol": 0}}}}, {"charge": 0, "net_spin_μB": 0, "structure_in_HSE06": {"point_group_within_0.1_Å": "3", "in_words": "One Mg has 3 O at 1.93 Å, 3 O at 2.13 Å and 1 Ge at 2.71 Å, and lies on a site of Al, which in the perfect crystal has 6 neighbours at a mean 1.91 Å. One Ge has 6 O at 1.87 to 1.92 Å, and lies on a site of Al, which in the perfect crystal has 6 neighbours at a mean 1.91 Å.", "nearest_atoms_Å": ["Mg 0.00 0.00 -1.36", "Ge 0.00 0.00 1.35", "O -0.73 1.47 2.26", "O -0.90 -1.37 2.26", "O 1.64 -0.10 2.26", "O 0.75 -1.29 0.16", "O -1.49 0.00 0.16", "O 0.75 1.29 0.16", "O 1.77 0.13 -2.10", "O -0.78 -1.60 -2.10", "O -1.00 1.47 -2.10"]}, "Bader_charges_and_volumes_in_HSE06": "Mg +1.74 e and 4.2 Å³; Ge +2.59 e and 5.8 Å³", "elastic_dipole_eV": {"HSE06": [9.0, 9.0, 7.5, 0.0, 0.0, 0.0], "DD-r²SCAN": [9.0, 9.0, 7.5, 0.0, 0.0, 0.0], "r²SCAN": [9.0, 9.0, 7.4, 0.0, 0.0, 0.0], "HSEsol": [8.9, 8.9, 7.3, 0.0, 0.0, 0.0]}, "relaxation_volume_Å3": {"HSE06": 5.3, "DD-r²SCAN": 4.9, "r²SCAN": 5.3, "HSEsol": 5.0}, "slopes_of_the_formation_energy": {"meV_per_%_of_biaxial_strain": {"(0 0 1)": {"HSE06": -145, "DD-r²SCAN": -143, "r²SCAN": -145, "HSEsol": -141}}, "meV_per_%_of_strain_under_uniaxial_stress": {"[1 0 0], [0 1 0], [1 1 0]": {"HSE06": -51, "DD-r²SCAN": -51, "r²SCAN": -51, "HSEsol": -50}}}}, {"charge": -2, "net_spin_μB": 0, "structure_in_HSE06": {"point_group_within_0.1_Å": "1", "in_words": "One Ge has 1 O at 1.95 Å and 4 O at 2.10 to 2.28 Å, and lies 0.30 Å from a site of Al, which in the perfect crystal has 6 neighbours at a mean 1.91 Å. One Mg has 6 O at 1.94 to 2.12 Å and 2 Al at 2.69 to 2.77 Å, and lies on a site of Al, which in the perfect crystal has 6 neighbours at a mean 1.91 Å. The host's other largest moves are O by 0.38 Å, O by 0.33 Å and O by 0.33 Å.", "nearest_atoms_Å": ["Ge -0.01 -1.35 -0.96", "Mg 0.01 1.35 0.96", "O 0.80 2.92 1.78", "O -0.92 0.30 -0.48", "O -1.76 1.21 1.81", "O 1.03 -0.15 1.75", "O 1.53 1.30 -0.48", "O -1.08 -3.06 -0.38", "O -0.70 2.72 -0.50", "O 2.05 -1.55 -0.39", "O -1.50 -1.46 -2.66", "O 0.75 -0.06 -2.68", "Al 0.02 1.36 -1.72", "Al 0.04 4.07 0.42"]}, "Bader_charges_and_volumes_in_HSE06": "Ge +1.42 e and 11.1 Å³; Mg +1.74 e and 4.2 Å³", "elastic_dipole_eV": {"HSE06": [39.4, 36.0, 10.8, -1.1, 0.2, 0.3], "DD-r²SCAN": [42.0, 37.5, 10.8, -1.1, 0.2, 0.5], "r²SCAN": [38.9, 35.4, 10.2, -1.1, 0.2, 0.4], "HSEsol": [39.4, 35.9, 9.7, -1.1, 0.2, 0.3]}, "relaxation_volume_Å3": {"HSE06": 17.5, "DD-r²SCAN": 17.0, "r²SCAN": 17.3, "HSEsol": 16.7}, "relaxation_volume_with_the_Fermi_level_at_the_conduction_band_Å3": {"HSE06": 1.1, "DD-r²SCAN": 1.0, "r²SCAN": 1.4, "HSEsol": 0.8}, "slopes_of_the_formation_energy": {"meV_per_%_of_biaxial_strain": {"(0 0 1)": {"HSE06": -702, "DD-r²SCAN": -743, "r²SCAN": -695, "HSEsol": -704}}, "meV_per_%_of_strain_under_uniaxial_stress": {"[1 0 0]": {"HSE06": -271, "DD-r²SCAN": -294, "r²SCAN": -270, "HSEsol": -272}, "[0 1 0]": {"HSE06": -230, "DD-r²SCAN": -241, "r²SCAN": -229, "HSEsol": -232}, "[1 1 0]": {"HSE06": -237, "DD-r²SCAN": -252, "r²SCAN": -237, "HSEsol": -239}}}}], "levels": [{"transition": "(+1/0)", "above_the_valence_band_eV": {"HSE06": 0.21, "DD-r²SCAN": 1.18, "HSEsol": 0.15}, "growth_of_its_distance_from_the_valence_band_meV_per_GPa": {"HSE06": -9, "DD-r²SCAN": -10, "HSEsol": -8}, "growth_of_its_distance_from_the_conduction_band_meV_per_GPa": {"HSE06": 61, "DD-r²SCAN": 60, "HSEsol": 58}}, {"transition": "(0/-2)", "notes": ["These charges' lowest forms are different centres, on unlike sites, along unlike axes or with their parts exchanged. So this level and its shifts hold only if the defect can move from one to the other."], "above_the_valence_band_eV": {"HSE06": 6.13, "DD-r²SCAN": 7.56, "r²SCAN": 5.29, "HSEsol": 6.24}, "growth_of_its_distance_from_the_valence_band_meV_per_GPa": {"HSE06": 38, "DD-r²SCAN": 38, "r²SCAN": 37, "HSEsol": 36}, "growth_of_its_distance_from_the_conduction_band_meV_per_GPa": {"HSE06": 13, "DD-r²SCAN": 12, "r²SCAN": 12, "HSEsol": 13}}], "agreement_of_the_methods": "Each of the defect's volumes and slopes has 3 to 4 methods. Of the 18 that aren't close to zero, they agree on every sign, and their range is a median 6% of the largest size. They agree on the order of the charges' volumes.", "series_in_HSE06": {"hydrostatic_pressure": {"volume_change_%": [-1.5, 0.0, 1.5], "pressure_GPa": [3.99, 0.0, -3.74], "band_gap_eV": [8.369, 8.17, 7.973], "charge_+1": {"change_in_formation_energy_meV": [164, 0, -162], "the_same_at_the_conduction_band_meV": [363, 0, -359], "mean_distance_from_Mg_to_its_6_nearest_O_Å": [2.004, 2.016, 2.028], "mean_distance_from_Ge_to_its_6_nearest_O_Å": [1.887, 1.895, 1.903]}, "charge_0": {"change_in_formation_energy_meV": [128, 0, -126], "mean_distance_from_Mg_to_its_6_nearest_O_Å": [2.015, 2.028, 2.04], "mean_distance_from_Ge_to_its_6_nearest_O_Å": [1.885, 1.892, 1.9]}, "charge_-2": {"change_in_formation_energy_meV": [421, 0, -418], "mean_distance_from_Ge_to_its_3_nearest_O_Å": [2.056, 2.066, 2.077], "mean_distance_from_Mg_to_its_6_nearest_O_Å": [2.006, 2.018, 2.031]}, "(+1/0)_above_the_valence_band_eV": [0.174, 0.209, 0.245], "(0/-2)_between_different_centres_above_the_valence_band_eV": [6.273, 6.127, 5.981]}, "biaxial_strain_on_(0 0 1)": {"strain_%": [-2.0, -1.0, 0.0, 1.0, 2.0], "stress_GPa": [-13.01, -6.29, 0.0, 5.88, 11.37], "volume_change_per_unit_strain": 1.52, "band_gap_eV": [8.594, 8.408, 8.17, 7.843, 7.519], "rise_of_the_valence_top_beyond_its_mean_slope_meV": [222, 88, 0, -2, -6], "charge_+1": {"change_in_formation_energy_meV": [309, 128, 0, -96, -206], "the_same_at_the_conduction_band_meV": [733, 366, 0, -423, -857], "mean_distance_from_Mg_to_its_6_nearest_O_Å": [2.005, 2.019, 2.016, 2.029, 2.042], "mean_distance_from_Ge_to_its_6_nearest_O_Å": [1.876, 1.885, 1.895, 1.904, 1.913]}, "charge_0": {"change_in_formation_energy_meV": [290, 145, 0, -144, -288], "mean_distance_from_Mg_to_its_6_nearest_O_Å": [2.0, 2.014, 2.028, 2.042, 2.056], "mean_distance_from_Ge_to_its_6_nearest_O_Å": [1.875, 1.884, 1.892, 1.901, 1.911]}, "charge_-2": {"change_in_formation_energy_meV": [950, 524, 0, -696, -1384], "mean_distance_from_Ge_to_its_3_nearest_O_Å": [2.027, 2.049, 2.066, 2.083, 2.101], "mean_distance_from_Mg_to_its_6_nearest_O_Å": [1.99, 2.004, 2.018, 2.033, 2.047]}, "(+1/0)_above_the_valence_band_eV": [0.19, 0.227, 0.209, 0.161, 0.127], "(0/-2)_between_different_centres_above_the_valence_band_eV": [6.457, 6.316, 6.127, 5.851, 5.578]}, "uniaxial_stress_along_[1 0 0]_unless_another_is_named": {"strain_%": [-1.0, 0.0, 1.0], "stress_GPa": [-4.3, 0.0, 4.23], "volume_change_per_unit_strain": 0.53, "band_gap_eV": [8.242, 8.17, 8.053], "rise_of_the_valence_top_beyond_its_mean_slope_meV": [40, 0, 0], "charge_+1": {"direction": ["[1 1 0]", null, "[1 0 0]"], "change_in_formation_energy_meV": [41, 0, -46], "the_same_at_the_conduction_band_meV": [113, 0, -163], "mean_distance_from_Mg_to_its_6_nearest_O_Å": [2.012, 2.016, 2.021], "mean_distance_from_Ge_to_its_6_nearest_O_Å": [1.892, 1.895, 1.898]}, "charge_0": {"change_in_formation_energy_meV": [50, 0, -51], "mean_distance_from_Mg_to_its_6_nearest_O_Å": [2.023, 2.028, 2.033], "mean_distance_from_Ge_to_its_6_nearest_O_Å": [1.889, 1.892, 1.896]}, "charge_-2": {"direction": ["[0 1 0]", null, "[1 0 0]"], "change_in_formation_energy_meV": [144, 0, -274], "mean_distance_from_Ge_to_its_3_nearest_O_Å": [2.059, 2.066, 2.071], "mean_distance_from_Mg_to_its_6_nearest_O_Å": [2.013, 2.018, 2.025]}, "(+1/0)_above_the_valence_band_eV": [0.219, 0.209, 0.205], "(0/-2)_between_different_centres_above_the_valence_band_eV": [6.173, 6.127, 6.015]}}, "run_times": ["HSE06 relaxation and search for lower states of the perfect supercell, in the DFT code (190 atoms): 35 s on one H200.", "HSE06 relaxation and search for lower states, in the DFT code, 4 runs (190 atoms): 31 to 34 s each on one H100.", "HSE06 relaxations and searches for lower states under strain of the perfect supercell, in the DFT code (190 atoms): 43 s on one H100.", "HSE06 relaxations and searches for lower states under strain of the perfect supercell, in the DFT code, 4 runs (190 atoms): 38 to 74 s each on one H200.", "HSE06 relaxations and searches for lower states under strain, in the DFT code, 3 runs (190 atoms): 156 to 220 s each on one H100.", "DD-r²SCAN relaxation and search for lower states of the perfect supercell, in the DFT code (190 atoms): 36 s on one H200.", "DD-r²SCAN relaxation and search for lower states, in the DFT code, 3 runs (190 atoms): 38 to 47 s each on one H100.", "r²SCAN relaxation and search for lower states of the perfect supercell, in the DFT code (190 atoms): 118 s on 8 vCPUs (AMD EPYC).", "r²SCAN relaxation and search for lower states, in the DFT code, 3 runs (190 atoms): 129 to 606 s each on 8 vCPUs (AMD EPYC 9755).", "HSEsol relaxation and search for lower states of the perfect supercell, in the DFT code (190 atoms): 35 s on one H200.", "HSEsol relaxation and search for lower states, in the DFT code, 3 runs (190 atoms): 36 to 53 s each on one H100."]}